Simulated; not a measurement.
{"property": "nucleation of a metal on a surface: a small cluster, flat against heaped", "metal": "Au", "atoms": 5, "substrate": "W(110), with half a layer of O in threefold hollows (2×1)", "series": ["Au clusters on W(110), with half a layer of O in threefold hollows (2×1), by the number of atoms", "Clusters of 5 atoms on W(110), with half a layer of O in threefold hollows (2×1), by the metal", "Clusters of 5 Au atoms, by the substrate"], "slab": "The slab was cut from the bulk crystal, with 4 atomic layers. The lowest 2 are held at the bulk's places. Its cell has 72 atoms.", "method": "Plane-wave PAW DFT, with a dipole correction, a 3×3 k-mesh and 0.15 eV of Gaussian smearing, from which the energies are extrapolated to none. r²SCAN+rVV10 (cutoff 570 eV) chose the structures. RPBE (510 eV) and PBEsol (510 eV) relaxed those again wherever they give a value, with no wider search. All are on r²SCAN+rVV10's lattice. In the DFT code each final energy had a search for lower electronic states with collinear spins, which doesn't try every magnetic order. There is no spin–orbit, zero-point or thermal term, and no vibrations were calculated. The free atom is in each method's lowest state, which needn't be the real atom's.", "search": "The learned potentials PET-MAD-S v1.6.0 and PET-OMat-S v1.0.0 (with D3) and a third one relaxed 502 random, grown and altered starts, and any that split or came within 4.3 Å of its periodic image was dropped. r²SCAN+rVV10 at 450 eV on a 2×2 k-mesh shifted off Γ began to relax 11 of their low structures, and went on with 2, of which 1 had the full settings. A potential also chose some of the relaxations' steps, but every structure here ends on DFT's own forces (at most 0.06 eV/Å, or 0.08 in the other relaxed methods).", "definitions": "A cluster is heaped if an atom sits on top of others, or stands over 1.2 Å above one and clearly further from the slab, so an upright one counts. Any other is called flat, and can be tilted, puckered or even three-dimensional. Either may be a saddle. One under which a bond of the slab has parted counts apart, as reacted. Reactions, alloying and defects weren't searched for. But for their difference, the energies are of the lower of flat and heaped, and a positive binding is a gain.", "known_errors": "This method missed our own marks against measurements. In r²SCAN+rVV10, dimers' binding on metals had a median error of 47% (0.09 eV; always guessing the measured median gives 34%), too strong in 6 of 14, with the right sign in 10 of 11 changes over 0.1 eV. Lone atoms' binding, nearly all on metals, had a median error of 26% (0.53 eV; always guessing the measured median gives 15%), too strong in 21 of 26, with the right sign in 48 of 62 changes over 0.1 eV. Whether the flat cluster of six is the lower gave the observed wetting in 50 of 59 pairs, and wrongly said 'wets' in 9 and 'does not wet' in 0, while guessing that metals alone are wetted gets 50. No nitride, silica or passivated face was among these. A search of twice the effort from another seed, on 25 random pairs of this sort, ended over 0.1 eV lower for 8 of 129 structures and as much higher for 1 (by at most 1.2 eV, or 11% of that one's binding against free atoms). It found 6 forms that the first hadn't, and missed 3. With a denser mesh (and a metal one layer thicker) or a wider sheet, the binding per atom of 12 clusters of four against free atoms moved by at most 0.09 eV (2%). Heaped less flat moved by at most 0.11 eV (10% of its mean size), but for one case whose new search missed the lowest heap, by 2.0 eV.", "doubts": ["Some of these results are doubtful; see the notes after them."], "energies_eV": {"binding per atom, against lone adatoms": {"r²SCAN+rVV10": -0.08, "RPBE": -0.03, "PBEsol": -0.04}, "binding of the last atom, against a lone adatom": {"r²SCAN+rVV10": -0.34, "RPBE": -0.18, "PBEsol": -0.27}, "energy per atom over the bulk metal": {"r²SCAN+rVV10": 0.41, "RPBE": 0.11, "PBEsol": 0.38}, "binding per atom, against free atoms": {"r²SCAN+rVV10": 3.41, "RPBE": 2.35, "PBEsol": 3.35}, "binding against two clusters, of 3 and 2 atoms": {"r²SCAN+rVV10": -1.01, "RPBE": -0.39, "PBEsol": -0.9}}, "agreement_on_the_sign": {"binding per atom, against lone adatoms": "too close to tell, as a value is within 0.04 eV of zero"}, "forms_not_found": {"flat": "The potentials' search gave no flat structure, so DFT tried none."}, "structures_in_r²SCAN+rVV10": {"surface_cell_ang": [[10.95, 0.0], [-3.65, 10.32]], "heaped": {"shape": "planar", "raised_atoms": 2, "distances_between_neighbours_ang": [2.64, 2.65, 2.67, 2.67, 2.78, 2.85, 2.86], "each_atom's_nearest_in_the_slab_ang": ["O 4.20", "W 2.72, W 2.77, W 2.78, O 2.99, O 3.02", "W 2.72, W 2.78, W 2.80, O 2.95, O 3.11", "W 2.72, W 2.72, W 2.79, O 3.01, O 3.03", "O 4.15"], "heights_over_the_clean_slab's_highest_atom_but_H_ang": [3.27, 1.09, 1.04, 1.05, 3.3], "largest_move_of_a_slab_atom_but_H_ang": 0.11, "bader_charge_e": -1.1, "atoms'_Hirshfeld_moments_muB": [0.0, 0.0, 0.0, 0.0, 0.0], "moment_of_the_cell_muB": 0.0, "work_function_eV": 5.04, "binding_within_the_cluster_lifted_off_and_frozen_eV": 8.98, "binding_of_that_frozen_cluster_to_the_slab_eV": 8.07, "distance_to_its_periodic_image_ang": 5.2, "atoms_from_its_middle_ang": ["Au -0.53 1.29 1.33", "Au 1.04 -2.66 -0.86", "Au -0.91 2.70 -0.91", "Au 0.09 0.02 -0.90", "Au 0.32 -1.36 1.35"], "nearest_slab_atoms_ang": ["W 2.33 -3.59 -3.07", "W -0.42 4.21 -3.12", "W 1.40 -0.99 -3.06", "W 0.50 1.61 -3.08", "W -0.32 -3.68 -3.04", "W -2.18 1.49 -3.06", "W -1.27 -1.09 -3.07", "O -3.66 2.40 -1.94", "O 3.83 -2.73 -1.93", "O -2.73 -0.19 -1.94", "O -1.79 -2.77 -1.94", "O 2.93 -0.13 -1.93", "O 2.02 2.46 -1.93", "O 1.08 5.03 -1.93", "W -3.05 4.07 -3.05"]}}, "lone_adatom": {"binding_against_the_free_atom_eV": {"r²SCAN+rVV10": 3.49, "RPBE": 2.38, "PBEsol": 3.39}, "in_r²SCAN+rVV10": {"each_atom's_nearest_in_the_slab_ang": ["W 2.70, W 2.75, W 2.76, O 2.98, O 3.00"], "heights_over_the_clean_slab's_highest_atom_but_H_ang": [1.01], "largest_move_of_a_slab_atom_but_H_ang": 0.09, "bader_charge_e": -0.34, "atoms'_Hirshfeld_moments_muB": [0.0], "moment_of_the_cell_muB": 0.0, "work_function_eV": 4.85}}, "free_atom's_unpaired_electrons": {"r²SCAN+rVV10": 1.0, "RPBE": 1.0, "PBEsol": 1.0}, "bulk_metal_cohesive_energy_eV": {"r²SCAN+rVV10": 3.82, "RPBE": 2.46, "PBEsol": 3.73}, "clean_slab_in_r²SCAN+rVV10": {"work_function_eV": 5.13}, "other_runs": "Those of the lone adatom, the clean slab and the other references are in this pair's record of two atoms, and each smaller cluster's in its own.", "notes_on_the_results": {"doubts": ["With 4 and 5 Au a learned potential gave a lower structure that came too near its periodic image, such as an endless chain, so a larger cell may hold a lower and longer shape."]}, "run_times": ["relaxations with a learned potential, and not DFT, 4 runs (77 atoms): 1 to 22 s each on one shared H100.", "search for a cluster's structures on the learned potential PET-MAD-S v1.6.0 (77 atoms): 669 s on 8 vCPUs (AMD EPYC).", "search for a cluster's structures on the learned potential PET-OMat-S v1.0.0 (77 atoms): 465 s on 8 vCPUs (AMD EPYC).", "r²SCAN+rVV10 points of a first look at a cluster, in the DFT code, 4 runs (77 atoms): 11 to 15 s each on one H100.", "r²SCAN+rVV10 points of a first look at a cluster (first steps chosen on PET-MAD-S v1.6.0, corrected to them), in the DFT code, 4 runs (77 atoms): 18 to 19 s each on one H100.", "r²SCAN+rVV10 points of a first look at a cluster (first steps chosen on PET-OMat-S v1.0.0, corrected to them), in the DFT code, 3 runs (77 atoms): 15 to 17 s each on one H100.", "r²SCAN+rVV10 points that relax a cluster (first steps chosen on PET-OMat-S v1.0.0, corrected to them), in the DFT code, 2 runs (77 atoms): 19 to 29 s each on one H100.", "r²SCAN+rVV10 points that relax a cluster, with the search for lower states (first steps chosen on PET-OMat-S v1.0.0, corrected to them), in the DFT code (77 atoms): 65 s on one H100.", "RPBE points that relax a cluster, with the search for lower states (first steps chosen on PET-OMat-S v1.0.0, corrected to them), in the DFT code (77 atoms): 39 s on one H100.", "PBEsol points that relax a cluster, with the search for lower states (first steps chosen on PET-OMat-S v1.0.0, corrected to them), in the DFT code (77 atoms): 31 s on one H100.", "r²SCAN+rVV10 single points of a cluster lifted off its slab, with the search for lower states, in the DFT code (5 atoms): 12 s on one H100."]}